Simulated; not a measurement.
{"formula": "Ra3SrBi2O9", "space_group": "P-3m1", "property": "band gap", "method": {"name": "HSE06, without phonons or spin–orbit coupling, but for the values that name the coupling", "program": "dft", "known_error": "In our tests on 150 semiconductors to which it gave 1 to 4 eV, HSE06 missed the measured gap by 0.3 eV on average, and was up to about 1 eV too narrow in ionic ones."}, "notes": ["The change that spin–orbit coupling makes to the gap is from HSE06 made self-consistent with it.", "In our tests on 16 gaps under 4 eV, HSE06 with the coupling was 0.2 eV narrower than measured on average, and it can be 1 eV narrower in an ionic crystal.", "The remaining notes are on the crystal's structure and ground state.", "Nearly all the compounds of Ra from which the hull is built are copies of like elements' compounds, so a missing competing phase is likelier than usual."], "values": {"band_gap_eV": 1.3, "gap_type": "indirect, but nearly direct", "valence_top_at": "A", "conduction_bottom_at": "Γ", "least_direct_gap_eV": 1.32, "least_direct_gap_at": "Γ", "band_gap_with_spin_orbit_eV": 1.25, "gap_type_with_spin_orbit": "direct, or nearly so", "least_direct_gap_with_spin_orbit_eV": 1.25}, "structure": {"cell": {"a": 6.208, "c": 7.678}, "sites": [["Ra", "1a", 0, 0, 0], ["Ra", "2d", "1/3", "2/3", 0.3324], ["Sr", "1b", 0, 0, 0.5], ["Bi", "2d", "1/3", "2/3", 0.8348], ["O", "3e", 0.5, 0, 0], ["O", "6i", 0.175, 0.825, 0.6879]], "relaxed_in": "r²SCAN", "starting_structure": "a guess, made by putting other elements into another crystal's structure, with its cell estimated from like compounds, by learned potentials and a fit to DFT's volumes"}, "ground_state": {"method": "r²SCAN", "program": "dft", "energy_above_hull_meV_per_atom": 0, "band_gap_eV": 0.48, "band_gap_with_spin_orbit_eV": 0.47, "magnetic_order": "none"}, "notes_on_the_results": {"notes": ["The coupling changes the ground state's gap by at most a third, and on average narrows its direct gaps by under a third of the least one, so the bands are taken not to be inverted by it."]}, "run_times": {"this_property": ["HSE06 single point with band energies, 2 runs (15 atoms): 15 s (48 k-points, bands at 6 k-points) and 23 s (72 k-points, bands at 2 k-points) on 32 vCPUs (AMD EPYC).", "HSE06+SOC single point with band energies (15 atoms, 48 k-points, bands at 1 k-point): 51 min on 32 vCPUs (Intel Xeon).", "Together these used 28 vCPU-hours."]}}